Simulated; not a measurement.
{"material": "Pm-3m FeNi₃(110) on Cc Cu₂SiS₃(010)", "family": "metals on semiconductors and insulators", "design": {"substrate": "Cu2SiS3", "film": "FeNi3", "fit": 1}, "method": "One abrupt interface between two stoichiometric slabs in vacuum, at 0 K, with the film strained to the substrate. Indices are on the axes of each space group's standard setting. Each crystal was relaxed beforehand in r²SCAN+rVV10 in VASP. The learned potential PET-MAD ranked its faces and endings, and with D3 chose the arrangement, and but for magnetic metals and some other magnets set the film's thinning and inner displacements and each slab's far face, which DFT holds as they are. r²SCAN+rVV10 in our DFT code (PAW, 480 eV, dipole correction) relaxed up to 6 Å on each side of the interface, and the same atoms of each slab alone, for up to three pairs of endings. The values are those of the pair with the highest work of separation less the cost of its two cuts, which is the potential's less what the bare slabs gain in DFT. Band edges are those of the unstrained bulk crystals in HSE06, plus any spin–orbit shift from r²SCAN in VASP, lined up by the atoms' potentials in each slab's middle, and followed to the interface along any field there.", "check_against_measurements": {"summary": "The barriers were compared with published measurements on 249 pairs, whatever face was measured and with a pair's two barriers related by its measured gap, and were 0.45 eV off for electrons and 0.53 for holes (root mean square), with the largest misses on wide gaps. Their differences between two substrates under one metal beat predicting none, though for electrons only narrowly without the gaps of over 5 eV, but those between two metals on one substrate didn't: they were 0.44 eV off against 0.38, though 70% of those measured at 0.2 eV or more had the right sign. The works were compared with those of 62 pairs, mostly from liquid drops on ceramics or glass and then raised by 28% (the median by which the solid metals' calculated surface energies exceed their liquids' measured surface tensions), and were 0.76 J/m² too high on average, most of all on nitrides, SiC and diamond, and their differences were worse than predicting none (1.04 against 0.54 J/m²). The dipole is unchecked. Where two metals' barriers were calculated to differ by 0.65 eV or more, the measured difference was typically a third of that, so a ranking of metals is the calculation's, and may not hold in real contacts. The 25 electron barriers that were calculated at 0.6 eV or less, with 1.5 eV or more for holes, were 0.5 eV too low on average. About a fifth of the library was added after this comparison: most of its magnets, ordered alloys and semimetals, every crystal of over 24 atoms, and those with Pr, Nd or a noble gas. Eleven electron barriers with those metals, seven of them Cr's, were then 0.77 eV off, or 0.43 without Cr on BN, which was 2.2 eV too low. Three more were stopped unfinished.", "properties": {"electron barrier": {"bar": "missed, with an error in a change of substrate of 0.63 eV, against a bar of 0.40 and 1.31 for predicting no change", "least_change_taken_as_resolved": "0.65 eV"}, "hole barrier": {"bar": "missed, with an error in a change of substrate of 0.80 eV, against a bar of 0.40 and 1.71 for predicting no change", "least_change_taken_as_resolved": "0.8 eV"}}, "failed": {"a barrier's change between two metals on one substrate": "an error of 0.44 eV, against a bar of 0.40 and 0.38 for predicting no change", "work of separation": "an error in a change of 1.04 J/m², against a bar of 0.45 and 0.54 for predicting no change"}}, "known_limit": "Against measurements of liquid metals on crystals with a gap, this method's works of separation did worse than predicting no change. They are those of ideal, clean faces, and can be many times the measured ones, above all on diamond, SiC and nitrides. Our DFT code often warns that a k-mesh, which is shifted off Γ, lacks the crystal's symmetry. For 107 bulk crystals with that warning, the HSE06 gaps were within 0.1 eV of VASP's. Its effect on the slabs is untested.", "warnings": ["Nothing tests how far the two crystals would react in time, or whether this interface could be grown. Other faces, endings or oxygen contents can give very different values."], "substrate": {"formula": "Cu2SiS3", "space_group": "Cc", "lattice_lengths_A": [6.284, 11.067, 6.266], "face": "(010)", "cells_in_the_ending": 1, "outer_planes_before_relaxing": "CuSiS₂, Cu₂S₂ at 1.9 Å", "on_the_relaxed_bare_face": "each element's outermost atom lies at a depth of 0.0 Å for S, 0.9 Å for Cu and 0.9 Å for Si", "hse06_gap_eV": 2.51, "r2scan_rvv10_gap_without_spin_orbit_coupling_eV": 1.66, "spin_orbit_coupling_included": true, "bare_ionisation_energy_eV": 6.07, "bare_electron_affinity_eV": 3.56}, "film": {"formula": "FeNi3", "space_group": "Pm-3m", "lattice_lengths_A": [3.505, 3.505, 3.505], "face": "(110)", "cells_in_the_ending": 1, "outer_planes_before_relaxing": "Ni₂, FeNi at 1.2 Å, Ni₂ at 2.5 Å", "on_the_relaxed_bare_face": "each element's outermost atom lies at a depth of 0.0 Å for Ni and 1.1 Å for Fe", "note": "The lattice lengths are the unstrained crystal's, and the bare levels the strained film's.", "bare_work_function_eV": 4.31}, "fit": "2 cells of FeNi₃(110) on 1 of Cu₂SiS₃(010), with [1-1-1] along [001], in 37.4 Å² and 88 atoms; the film is strained by +4.9% and +2.6% in the plane and −4.1% along its normal", "values": {"electron_barrier_eV": 1.59, "hole_barrier_eV": 0.92, "work_of_separation_J_per_m2": 2.5, "shortest_distance_across_A": 2.15, "interface_dipole_eV": -0.84}, "standard_errors": {}, "definitions": {"electron_barrier_eV": "The substrate's conduction edge less the Fermi level.", "hole_barrier_eV": "The Fermi level less the substrate's valence edge.", "work_of_separation_J_per_m2": "The energy to part the interface into two relaxed slabs, with the film still strained.", "shortest_distance_across_A": "The shortest distance between an atom of the substrate and one of the film.", "interface_dipole_eV": "How far joining raises the film's levels against the substrate's, from where a common vacuum level puts them."}, "search": ["the learned potential PET-MAD, with D3's dispersion, relaxed 32 placings of 2 pairs of endings, and has a work of separation of 2.74 J/m² for this one", "Cu₂SiS₃ ends, before relaxing and in one cell of its face, in CuSiS₂, Cu₂S₂ at 1.9 Å", "FeNi₃ ends, before relaxing and in one cell of its face, in Ni₂, FeNi at 1.2 Å, Ni₂ at 2.5 Å", "the potential has no spin, and was given Cr in place of Fe", "in the search, ferromagnetic FeNi₃ kept its bulk's structure throughout"], "other_endings": ["in the same DFT with FeNi₃ ending in FeNi, Ni₂ at 1.2 Å, FeNi at 2.5 Å, which ranks 0.36 J/m² behind: electron barrier 1.57 eV, hole barrier 0.94 eV, dipole −1.00 eV and work of separation 2.09 J/m², with a bare work function of 4.13 eV for FeNi₃ and Fe–S nearest across (its joined cell's furthest atom, of Si, moved 1.20 Å; less sure, for a rearranged joined cell and the start of a reaction or of mixing)"], "bonding": "shortest distance across 2.15 Å (Ni–S, the film's atom first); contacts within 1.17 times their covalent radii and 0.7 Å of both atoms' shortest: Ni–S 10.7 per nm² at 2.15–2.20 Å, Ni–Si 5.4 per nm² at 2.28 Å, Ni–Cu 8.0 per nm² at 2.46–2.93 Å, Fe–Si 2.7 per nm² at 2.63 Å, Fe–Cu 2.7 per nm² at 3.02 Å", "structure": {"cell_A": [[6.266, 0.0, 0.0], [-1.976, 5.966, 0.0], [0.0, 0.0, 46.08]], "symbols": "S S Si Cu S Cu Cu S Cu Si S S S S Si Cu S Cu Cu S Cu Si S S S S Si Cu S Cu Cu S Cu Si S S S S Si Cu S Cu Cu S Cu Si S S Fe Ni Ni Ni Fe Ni Ni Ni Fe Ni Ni Ni Fe Ni Ni Ni Fe Ni Ni Ni Fe Ni Ni Ni Fe Ni Ni Ni Fe Ni Ni Ni Fe Ni Ni Ni Fe Ni Ni Ni", "substrate_atoms": 48, "positions_from_the_learned_potential_A": [[0.13, 2.33, 6.6], [2.09, 5.19, 6.73], [1.75, 3.28, 7.44], [5.87, 0.33, 7.48], [3.19, 2.32, 8.61], [-0.79, 2.97, 8.58], [1.22, 5.96, 8.71], [-0.97, 5.27, 8.88], [2.16, 2.99, 10.52], [0.1, 0.13, 10.57], [0.01, 2.23, 10.61], [2.29, 5.31, 10.68], [-0.84, 5.3, 12.37], [3.13, 2.23, 12.46], [3.22, 0.14, 12.46], [-0.99, 2.99, 12.5], [2.13, 5.27, 14.17], [6.25, 0.01, 14.24], [2.13, 3.0, 14.35], [-0.01, 2.29, 14.42], [3.13, 0.01, 16.09], [-0.9, 3.12, 16.12], [-0.99, 5.22, 16.13], [3.28, 2.32, 16.22], [0.14, 2.32, 17.9], [2.14, 5.22, 17.99], [2.23, 3.12, 18.0], [0.0, 0.01, 18.03], [3.12, 2.29, 19.7], [5.27, 3.0, 19.77], [3.12, 0.01, 19.88], [-1.0, 5.27, 19.95], [2.15, 2.99, 21.62], [0.09, 0.14, 21.66], [-0.0, 2.23, 21.66], [2.29, 5.3, 21.75], [-0.83, 5.28, 23.42], [3.21, 2.25, 23.45], [3.22, 0.15, 23.54], [-0.9, 2.96, 23.66], [2.07, 5.34, 25.3], [6.2, 0.07, 25.19], [2.1, 3.08, 25.2], [0.07, 2.27, 25.57], [2.9, 0.23, 27.2], [-0.66, 2.8, 27.53], [-1.08, 5.13, 27.05], [3.28, 2.47, 27.06], [2.19, 5.27, 39.48], [4.25, 3.78, 39.48], [2.15, 3.03, 38.29], [0.09, 4.52, 38.29], [2.1, 0.8, 37.11], [2.19, 5.27, 37.11], [0.09, 4.52, 35.92], [2.15, 3.03, 35.92], [2.19, 5.27, 34.73], [2.1, 0.8, 34.73], [2.15, 3.03, 33.54], [0.09, 4.52, 33.54], [2.1, 0.8, 32.35], [2.19, 5.27, 32.35], [0.09, 4.52, 31.17], [2.15, 3.03, 31.17], [2.19, 5.27, 29.98], [2.1, 0.8, 29.98], [2.15, 3.03, 28.79], [0.09, 4.52, 28.79], [0.04, 2.29, 39.48], [2.1, 0.8, 39.48], [0.0, 0.05, 38.29], [4.21, 1.54, 38.29], [4.25, 3.78, 37.11], [0.04, 2.29, 37.11], [4.21, 1.54, 35.92], [0.0, 0.05, 35.92], [0.04, 2.29, 34.73], [4.25, 3.78, 34.73], [0.0, 0.05, 33.54], [4.21, 1.54, 33.54], [4.25, 3.78, 32.35], [0.04, 2.29, 32.35], [4.21, 1.54, 31.17], [0.0, 0.05, 31.17], [0.04, 2.29, 29.98], [4.25, 3.78, 29.98], [0.0, 0.05, 28.79], [4.21, 1.54, 28.79]], "relaxed_positions_A": [[0.13, 2.33, 6.6], [2.09, 5.19, 6.73], [1.75, 3.28, 7.44], [5.87, 0.33, 7.48], [3.19, 2.32, 8.61], [-0.79, 2.97, 8.58], [1.22, 5.96, 8.71], [-0.97, 5.27, 8.88], [2.16, 2.99, 10.52], [0.1, 0.13, 10.57], [0.01, 2.23, 10.61], [2.29, 5.31, 10.68], [-0.84, 5.3, 12.37], [3.13, 2.23, 12.46], [3.22, 0.14, 12.46], [-0.99, 2.99, 12.5], [2.13, 5.27, 14.17], [6.25, 0.01, 14.24], [2.13, 3.0, 14.35], [-0.01, 2.29, 14.42], [3.13, 0.01, 16.09], [-0.9, 3.12, 16.12], [-0.99, 5.22, 16.13], [3.28, 2.32, 16.22], [0.14, 2.32, 17.9], [2.14, 5.22, 17.99], [2.23, 3.12, 18.0], [0.0, 0.01, 18.03], [3.12, 2.29, 19.7], [5.27, 3.0, 19.77], [3.12, 0.01, 19.88], [-1.0, 5.27, 19.95], [2.15, 2.99, 21.62], [0.09, 0.14, 21.66], [-0.0, 2.23, 21.66], [2.29, 5.3, 21.75], [-0.83, 5.28, 23.41], [3.2, 2.25, 23.46], [3.23, 0.16, 23.53], [-0.91, 2.97, 23.63], [2.08, 5.33, 25.29], [6.2, 0.07, 25.18], [2.1, 3.07, 25.21], [0.05, 2.28, 25.54], [2.96, 0.18, 27.24], [-0.73, 2.85, 27.47], [-1.06, 5.13, 27.04], [3.27, 2.44, 27.06], [2.19, 5.27, 39.56], [4.25, 3.78, 39.56], [2.15, 3.03, 38.37], [0.09, 4.52, 38.37], [2.11, 0.8, 37.18], [2.19, 5.27, 37.18], [0.09, 4.52, 35.99], [2.15, 3.03, 35.99], [2.19, 5.27, 34.8], [2.11, 0.8, 34.8], [2.15, 3.04, 33.59], [0.09, 4.53, 33.59], [2.1, 0.8, 32.36], [2.19, 5.27, 32.37], [0.09, 4.52, 31.18], [2.13, 3.04, 31.17], [2.19, 5.27, 29.87], [2.12, 0.78, 29.98], [2.13, 3.02, 28.79], [0.07, 4.5, 28.82], [0.04, 2.29, 39.56], [2.11, 0.8, 39.56], [0.0, 0.05, 38.37], [4.21, 1.54, 38.37], [4.25, 3.78, 37.18], [0.04, 2.29, 37.18], [4.21, 1.54, 35.99], [0.0, 0.05, 35.99], [0.04, 2.29, 34.8], [4.25, 3.78, 34.8], [-0.0, 0.05, 33.59], [4.21, 1.54, 33.59], [4.25, 3.78, 32.37], [0.04, 2.29, 32.37], [4.21, 1.54, 31.19], [-0.01, 0.06, 31.17], [0.05, 2.28, 29.92], [4.22, 3.8, 30.0], [0.01, 0.07, 28.79], [4.23, 1.56, 28.83]], "largest_force_eV_per_A": 0.054}, "run_times": ["structure search with the learned potential PET-MAD and D3 (88 atoms): 205 s on 16 vCPUs (AMD EPYC).", "r²SCAN+rVV10 potentials and edges of a bulk crystal in our DFT code (12 atoms): 11 s on 16 vCPUs (AMD EPYC).", "HSE06 band edges of a bulk crystal in our DFT code (12 atoms): 19 s on 16 vCPUs (AMD EPYC).", "r²SCAN+rVV10 relaxation of a slab in our DFT code, 5 runs (40 to 88 atoms): 97 to 2,634 s each on 16 vCPUs (Intel Xeon).", "r²SCAN+rVV10 single point of a slab in our DFT code, 2 runs (88 atoms): 429 to 438 s each on 60 vCPUs (Intel Xeon).", "r²SCAN+rVV10 single point of a slab in our DFT code, 3 runs (40 to 48 atoms): 48 to 122 s each on 16 vCPUs (AMD EPYC, Intel Xeon)."]}